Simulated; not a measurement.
{"formula": "LaGd3S6", "space_group": "P2_1/m", "property": "altermagnetism and spin splitting", "method": {"name": "r²SCAN", "program": "dft", "known_error": "Its classing of a given order agreed with a second analysis for all 137 antiferromagnets in our tests, so it is as sure as the calculated order and structure."}, "notes": ["These values belong to the calculated collinear order, which may well not be the real one, and another order would have others.", "The remaining notes are on the crystal's structure and ground state.", "The gap in r²SCAN is typically 20 to 30% too narrow, by our tests.", "r²SCAN can choose the wrong magnetic order, or give one to a crystal that really has none."], "caution": "The crystal's structure or ground state is in some doubt; see the notes after the results.", "values": {"is_altermagnet": false, "largest_spin_moment_within_a_sphere_μB": 6.97}, "structure": {"cell": {"a": 11.19, "b": 4.057, "c": 11.482, "beta": 108.53}, "sites": [["La", "2e", 0.0499, 0.25, 0.1936], ["Gd", "2e", 0.1614, 0.25, 0.5868], ["Gd", "2e", 0.4423, 0.25, 0.3323], ["Gd", "2e", 0.68, 0.25, 0.0026], ["S", "2e", 0.1181, 0.25, 0.9623], ["S", "2e", 0.3953, 0.25, 0.5582], ["S", "2e", 0.4775, 0.25, 0.1105], ["S", "2e", 0.7337, 0.25, 0.7721], ["S", "2e", 0.805, 0.25, 0.2519], ["S", "2e", 0.9178, 0.25, 0.5941]], "relaxed_in": "r²SCAN", "starting_structure": "a guess, made by putting other elements into another crystal's structure, and relaxing or resizing it with learned potentials"}, "ground_state": {"method": "r²SCAN", "program": "dft", "energy_above_hull_meV_per_atom": 0, "magnetic_order": "antiferromagnetic", "kind_of_order_is_decided_in_this_method": false}, "notes_on_the_results": {"notes": ["In the calculated order, spins are opposed in half of the Gd1–Gd1 pairs at 4.06 Å and in all of the Gd2–Gd3 pairs at 4.17 Å. An element's sites are numbered as they come in the structure. The real crystal's pattern can be another.", "It isn't an altermagnet, since an inversion takes one spin's atoms to the other's, which makes the two spins' bands the same at every k-point. None of the orders that were searched is one.", "The remaining notes are on the crystal's structure and ground state.", "The magnetic order is undecided, since the lowest states are too close to rank with confidence."]}}